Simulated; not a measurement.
{"material": "amorphous Ge₁₉Sb₁₃Si₉Se₅₉", "family": "chalcogenide glasses", "design": {"Ge": 19, "As": 0, "Sb": 13, "Si": 9, "Ga": 0, "chalcogens": {"Se": 100}}, "nominal_atomic_percent": {"Ge": 19, "Sb": 13, "Si": 9, "Se": 59.0}, "method": "One small cell of this glass, which a learned potential quenched from the melt. r²SCAN-D3 in the DFT code relaxed the atoms without spin, in a cell whose volume the potential had set, and HSE06 was run on the result. A gap lies between a cell's highest filled and lowest empty levels at Γ. The gap without tail states leaves about four orbitals per hundred atoms out of each band. The formation energy is from the elements' crystals, with no correction. The quench is many orders of magnitude faster than any real melt's, and the glass has no hydrogen or pores, so a deposited film may be denser or lighter. This composition may crystallise or unmix when it is really melted. In tests r²SCAN-D3 lowered the potential's resting cells by 20 to 75 meV/atom, so the potential's structures are approximate.", "check_against_measurements": "None of these values has been checked against measurements.", "atoms_in_the_cell": {"Ge": 15, "Sb": 10, "Se": 46, "Si": 7}, "shows_crystalline_order": false, "formation_energy_ev_per_atom": -0.229, "r2scan_gap_ev": 0.673, "r2scan_gap_without_tail_states_ev": 1.732, "hse06_gap_ev": 0.999, "hse06_gap_without_tail_states_ev": 2.202, "relaxation": {"converged": true, "steps": 17, "energy_change_ev": -2.613, "largest_force_left_ev_per_angstrom": 0.05}, "structure_from_the_learned_potential": {"cubic_cell_side_angstrom": 13.291, "positions_angstrom": {"Ge": [[3.691, 5.66, 5.929], [9.662, 4.179, 8.903], [6.953, 2.87, 12.829], [10.046, 2.292, 0.688], [4.358, 0.887, 4.187], [11.352, 12.912, 7.133], [9.696, 7.855, 9.411], [11.645, 0.729, 3.345], [12.481, 1.996, 9.397], [6.184, 12.635, 11.888], [1.406, 0.132, 5.818], [1.609, 6.84, 7.925], [9.275, 8.817, 2.6], [7.616, 9.276, 11.73], [7.001, 1.595, 9.054]], "Sb": [[1.276, 5.004, 0.74], [5.836, 10.473, 0.106], [12.803, 8.291, 1.877], [5.697, 4.707, 2.711], [4.431, 5.881, 10.092], [7.176, 12.037, 9.516], [0.46, 4.89, 11.221], [9.2, 9.898, 6.881], [0.387, 12.063, 1.569], [11.459, 6.596, 5.981]], "Se": [[7.649, 7.305, 3.653], [11.341, 6.152, 1.472], [0.151, 1.323, 1.92], [2.474, 2.099, 4.756], [9.117, 10.974, 10.955], [9.341, 12.346, 6.04], [12.339, 1.288, 5.637], [3.721, 9.802, 12.041], [11.985, 3.877, 8.063], [4.469, 9.194, 3.235], [10.837, 9.0, 5.001], [1.473, 11.155, 3.86], [9.635, 1.876, 3.084], [5.992, 5.377, 6.575], [12.977, 11.178, 7.484], [12.717, 2.521, 11.675], [9.236, 6.266, 7.41], [3.334, 5.241, 3.613], [4.031, 0.346, 11.684], [10.784, 0.353, 9.32], [4.625, 12.25, 5.557], [3.108, 7.917, 6.447], [2.264, 7.389, 10.143], [6.891, 3.587, 10.57], [8.508, 4.242, 0.648], [10.766, 6.114, 11.058], [2.998, 3.706, 10.884], [4.916, 6.318, 12.625], [11.746, 9.272, 12.976], [6.27, 2.388, 4.261], [1.673, 7.53, 0.688], [7.824, 10.836, 2.877], [7.206, 7.892, 9.88], [7.787, 0.679, 13.162], [4.773, 2.892, 0.836], [6.628, 9.575, 6.267], [8.372, 2.496, 7.169], [4.221, 12.956, 2.119], [11.412, 11.744, 2.785], [4.886, 1.989, 7.883], [1.341, 1.226, 8.478], [8.37, 7.648, 0.074], [0.777, 11.897, 11.143], [3.242, 11.399, 8.704], [12.717, 7.715, 7.945], [2.032, 4.59, 7.283]], "Si": [[3.066, 11.691, 10.966], [3.757, 11.332, 3.654], [1.136, 12.254, 8.923], [6.634, 9.288, 4.016], [3.611, 4.522, 12.967], [6.247, 3.115, 6.488], [10.605, 7.331, 12.957]]}}, "structure_relaxed_by_dft": {"cubic_cell_side_angstrom": 13.291, "positions_angstrom": {"Ge": [[3.827, 5.628, 5.889], [9.415, 4.006, 8.344], [6.618, 2.669, 12.999], [9.832, 1.907, 0.305], [4.448, 0.792, 4.369], [11.306, 13.05, 7.068], [9.769, 7.756, 9.555], [11.942, 0.747, 3.132], [12.498, 2.236, 9.387], [5.771, 12.554, 12.028], [1.535, 0.215, 6.005], [1.874, 6.942, 8.023], [9.294, 8.978, 2.215], [7.341, 9.283, 11.477], [7.591, 1.56, 9.216]], "Sb": [[1.122, 5.0, 0.735], [5.538, 10.193, 0.003], [12.476, 8.361, 1.672], [5.621, 5.222, 2.413], [4.671, 5.798, 10.031], [6.763, 12.192, 9.627], [0.557, 5.109, 11.156], [9.315, 9.937, 6.968], [0.89, 12.01, 1.715], [11.748, 6.92, 6.145]], "Se": [[7.836, 7.392, 3.483], [11.115, 6.14, 1.392], [0.693, 1.266, 2.069], [2.675, 2.166, 5.016], [8.772, 11.124, 10.907], [9.261, 12.418, 6.129], [12.45, 1.297, 5.539], [3.086, 9.854, 12.557], [11.938, 3.995, 7.98], [4.598, 9.101, 3.466], [10.963, 9.167, 5.095], [1.471, 10.936, 4.043], [10.197, 2.222, 2.696], [6.161, 5.232, 6.306], [12.804, 11.247, 7.514], [12.798, 2.71, 11.66], [9.443, 6.491, 7.355], [3.367, 5.516, 3.555], [3.591, 0.282, 11.982], [10.837, 0.572, 9.262], [4.59, 12.169, 5.793], [3.373, 7.92, 6.5], [2.665, 7.442, 10.2], [6.087, 2.921, 10.765], [8.385, 3.919, 0.595], [10.387, 5.742, 11.014], [2.944, 3.818, 10.935], [5.128, 6.176, 12.796], [11.836, 8.932, 12.48], [6.456, 1.952, 4.049], [1.576, 7.452, 1.286], [7.88, 10.943, 2.812], [7.173, 7.815, 9.635], [7.183, 0.455, 0.33], [4.587, 2.994, 1.08], [6.847, 9.536, 6.288], [8.969, 3.001, 6.119], [4.149, 12.78, 2.332], [11.63, 11.82, 2.429], [5.618, 1.768, 7.686], [1.292, 1.227, 8.583], [8.302, 7.884, 13.268], [0.312, 12.063, 11.297], [2.846, 11.254, 9.024], [12.968, 7.845, 8.22], [2.035, 4.702, 7.23]], "Si": [[2.585, 11.668, 11.289], [3.76, 11.167, 3.914], [0.83, 12.297, 9.083], [6.83, 9.35, 4.022], [3.533, 4.62, 13.07], [6.696, 2.983, 6.111], [10.44, 7.156, 12.73]]}}, "run_times": ["a learned potential's quench at 0.5 K/ps in LAMMPS, 4 melts to a run, 4 runs (400 atoms): 6,946 to 8,369 s each on 4 vCPUs (AMD EPYC).", "a learned potential's quench of 6 small cells in LAMMPS (78 atoms): 274 s on 4 vCPUs (AMD EPYC).", "r²SCAN-D3 relaxation, 6 runs (78 to 79 atoms): 194 to 476 s each on 16 vCPUs (AMD EPYC).", "r²SCAN-D3 single point, 6 runs (78 to 79 atoms): 10 to 16 s each on 16 vCPUs (AMD EPYC, Intel Xeon).", "HSE06 single point, 6 runs (78 to 79 atoms): 28 to 48 s each on 16 vCPUs (AMD EPYC, Intel Xeon)."]}